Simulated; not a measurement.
{"formula": "Sr2Zr3O8", "space_group": "C2/m", "property": "orbital make-up of the electronic states", "method": {"name": "r²SCAN, with Löwdin's projections of the states", "program": "our DFT code", "known_error": "In our tests on 61 crystals, our DFT code and VASP agreed within 0.05 eV on a centre and 1 point on a share nine times in ten, but another choice of orbitals often changes a share by 10 to 60% of itself, and typically moves a centre by 0.1 eV, or by 0.3 for an early metal's d and 0.7 for a metal's p."}, "notes": ["Our DFT code projects the states on free atoms' orbitals, made orthogonal by Löwdin's method, and our own script averages over energy, so counts and shares are approximate.", "A shell's centre is the mean energy of the middle 80% of its filled states, over all its element's atoms, and its marks are the means around their 10% and 90% points. Its count includes its share of the bonds, so a formally empty shell has one too.", "What a shell has below the lowest energy that is counted, as in the 2s bands of N, O and F, is left out, so its count can be short.", "Energies are from the valence-band top, and states are counted down to −12 eV. A shell may have gaps between its marks, so its centre is a mean and needn't be a level. Weight in a distant band can pull a mark far out, and the centre too.", "The shares of the highest filled and the lowest empty state are means over any states that are degenerate with them. Those within 0.3 eV can differ, since a flatter band nearby can outweigh that state.", "The rest of the states lies in shells that aren't named, such as most elements' outer s, or in no orbital, as between the atoms. Most metals' empty p shells aren't projected on, so their neighbours' counts and shares take in part of that weight.", "The empty d shell of Sr is projected on for the shares, and not for the counts.", "The d shell of Sr is wide enough to take in part of the neighbours' states, so its weight in the filled states can be too high.", "The remaining notes are on the crystal's structure and ground state.", "The gap in r²SCAN is typically 20 to 30% too narrow, by our tests."], "values": {"filled_shells": {"Zr 4d": {"electrons_per_atom": 1.8, "centre_eV": -2.49, "lower_mark_eV": -3.3, "upper_mark_eV": -1.3}, "O 2p": {"electrons_per_atom": 5.0, "centre_eV": -1.5, "lower_mark_eV": -3.0, "upper_mark_eV": -0.3}}, "shares_within_0.3_eV_of_the_valence_band_top_percent": {"O 2p": 95, "Sr 4d": 2, "Zr 4d": 1, "the rest": 2}, "shares_within_0.3_eV_of_the_conduction_band_bottom_percent": {"Zr 4d": 78, "O 2p": 14, "Sr 4d": 5, "the rest": 4}, "shares_of_the_highest_filled_state_percent": {"O 2p": 97, "Sr 4d": 1, "the rest": 2}, "shares_of_the_lowest_empty_state_percent": {"Zr 4d": 79, "O 2p": 13, "Sr 4d": 6, "the rest": 2}}, "structure": {"cell": {"a": 11.857, "b": 6.581, "c": 5.492, "beta": 110.93}, "sites": [["Sr", "4i", 0.2801, 0, 0.842], ["Zr", "2a", 0, 0, 0], ["Zr", "4h", 0, 0.2631, 0.5], ["O", "4i", 0.0966, 0, 0.4079], ["O", "4i", 0.3972, 0, 0.5465], ["O", "8j", 0.1037, 0.2163, 0.8916]], "relaxed_in": "r²SCAN", "starting_structure": "a guess, made by putting other elements into a structure that a learned potential had relaxed, and scaling its cell"}, "ground_state": {"method": "r²SCAN", "program": "our DFT code", "energy_above_hull_meV_per_atom": 62, "magnetic_order": "none"}, "run_times": {"this_property": ["Our DFT code, r²SCAN single point with density of states, 2 runs (13 atoms, 5×5×5 k-mesh, 1,100-point k-mesh for the density of states): 25 to 26 s each on 16 vCPUs (AMD EPYC).", "Of these, the runs added for the analysis of the shells (methods run: r²SCAN) used 6.7 vCPU-minutes.", "Of these, the runs added for the analysis of the band edges (methods run: r²SCAN) used 6.9 vCPU-minutes.", "A calculation may also rest on runs that weren't added for it."]}}